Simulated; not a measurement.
{"material": "P-6m2 GaSe(0001) on Pm-3m SrTiO₃(100)", "family": "junctions of semiconductors and insulators", "design": {"substrate": "SrTiO3", "film": "GaSe", "fit": 1}, "method": "One abrupt interface between two stoichiometric slabs in vacuum, at 0 K, with the film strained to the substrate. Indices are on the axes of each space group's standard setting. Each crystal was relaxed beforehand in r²SCAN+rVV10 in VASP. The learned potential PET-MAD ranked its faces and endings, and with D3 chose the arrangement, and but for magnetic metals and some other magnets set the film's thinning and inner displacements and each slab's far face, which DFT holds as they are. r²SCAN+rVV10 in our DFT code (PAW, 480 eV, dipole correction) relaxed up to 6 Å on each side of the interface, and the same atoms of each slab alone, for up to three pairs of endings. The values are those of the pair with the highest work of separation less the cost of its two cuts, which is the potential's less what the bare slabs gain in DFT. Band edges are those of the unstrained bulk crystals in HSE06, plus any spin–orbit shift from r²SCAN in VASP, lined up by the atoms' potentials in each slab's middle, and followed to the interface along any field there.", "check_against_measurements": {"summary": "The valence offsets were compared with published measurements on 103 pairs, whatever face was measured, and the conduction offsets on 40, many of them derived from measured gaps. They were 0.91 and 0.93 eV off (root mean square). Half of the valence offsets were within 0.38 eV, but 19 missed by over 1 eV, and the worst by 3.9 eV. Sorted afterwards, those with a face that is said to be made neutral by a partly filled plane, or with a warning of a field, did no better than predicting no change, and those with a gap of over 6 eV were about 1.2 eV off. The work and the dipole are unchecked. About a fifth of the library was added after this comparison: most of its magnets, ordered alloys and semimetals, every crystal of over 24 atoms, and those with Pr, Nd or a noble gas.", "properties": {"valence offset": {"bar": "missed, with a mean error in a change of 0.92 eV, against a bar of 0.35 and 1.76 for predicting no change", "least_change_taken_as_resolved": "0.95 eV"}, "conduction offset": {"bar": "missed, with a mean error in a change of 0.70 eV, against a bar of 0.35 and 1.42 for predicting no change", "least_change_taken_as_resolved": "0.95 eV"}}}, "warnings": ["Nothing tests how far the two crystals would react in time, or whether this interface could be grown. Other faces, endings or oxygen contents can give very different values."], "substrate": {"formula": "SrTiO3", "space_group": "Pm-3m", "lattice_lengths_A": [3.902, 3.902, 3.902], "face": "(100)", "cells_in_the_ending": 1, "outer_planes_before_relaxing": "TiO₂, SrO at 2.0 Å", "on_the_relaxed_bare_face": "each element's outermost atom lies at a depth of 0.0 Å for O, 0.1 Å for Ti and 1.8 Å for Sr", "hse06_gap_eV": 3.34, "r2scan_rvv10_gap_without_spin_orbit_coupling_eV": 2.27, "spin_orbit_coupling_included": true, "bare_ionisation_energy_eV": 7.16, "bare_electron_affinity_eV": 3.82}, "film": {"formula": "GaSe", "space_group": "P-6m2", "lattice_lengths_A": [3.76, 3.76, 16.028], "face": "(0001)", "cells_in_the_ending": 1, "outer_planes_before_relaxing": "Se, Ga at 1.2 Å", "on_the_relaxed_bare_face": "each element's outermost atom lies at a depth of 0.0 Å for Se and 1.1 Å for Ga", "note": "The lattice lengths are the unstrained crystal's, and the bare levels the strained film's.", "hse06_gap_eV": 1.78, "r2scan_rvv10_gap_without_spin_orbit_coupling_eV": 1.39, "spin_orbit_coupling_included": true, "bare_ionisation_energy_eV": 5.47, "bare_electron_affinity_eV": 3.69}, "fit": "6 cells of GaSe(0001) on 5 of SrTiO₃(100), with [1-210] along [010], in 76.1 Å² and 221 atoms; the film is strained by +3.8% and −0.1% in the plane and −1.1% along its normal", "values": {"valence_offset_eV": 1.55, "conduction_offset_eV": -0.0, "work_of_separation_J_per_m2": 0.33, "shortest_distance_across_A": 3.16, "interface_dipole_eV": -0.13, "alignment": "between types I and II, as the two conduction edges are nearly level"}, "standard_errors": {"valence_offset_eV": 0.94, "conduction_offset_eV": 0.94, "interface_dipole_eV": 0.34, "shortest_distance_across_A": 0.03}, "definitions": {"valence_offset_eV": "The film's valence edge less the substrate's.", "conduction_offset_eV": "The film's conduction edge less the substrate's.", "work_of_separation_J_per_m2": "The energy to part the interface into two relaxed slabs, with the film still strained.", "shortest_distance_across_A": "The shortest distance between an atom of the substrate and one of the film.", "interface_dipole_eV": "How far joining raises the film's levels against the substrate's, from where a common vacuum level puts them.", "standard_errors": "Rough allowances for tied endings, a field in a slab, charge in r²SCAN's bands or a semimetal's gap on the k-mesh. They aren't statistical, and leave out the method's own error."}, "search": ["the learned potential PET-MAD, with D3's dispersion, relaxed 32 placings of 4 pairs of endings, and has a work of separation of 0.36 J/m² for this one", "SrTiO₃ ends, before relaxing and in one cell of its face, in TiO₂, SrO at 2.0 Å", "GaSe ends, before relaxing and in one cell of its face, in Se, Ga at 1.2 Å"], "other_endings": ["in the same DFT with SrTiO₃ ending in SrO, TiO₂ at 2.0 Å, which ranks 0.01 J/m² behind: valence offset −0.33 eV, conduction offset −1.89 eV, dipole +0.55 eV and work of separation 0.32 J/m², with a bare ionisation energy of 4.60 eV for SrTiO₃ and Se–O nearest across (its joined cell's furthest atom, of Sr, moved 0.21 Å; less sure, for a field in a slab)", "in the same DFT with SrTiO₃ ending in SrO, TiO₂ at 2.0 Å and GaSe ending in another arrangement of the same planes, which ranks 0.01 J/m² behind: valence offset −0.32 eV, conduction offset −1.88 eV, dipole +0.54 eV and work of separation 0.32 J/m², with a bare ionisation energy of 4.60 eV for SrTiO₃, a bare ionisation energy of 5.46 eV for GaSe and Se–O nearest across (its joined cell's furthest atom, of Sr, moved 0.20 Å; less sure, for a field in a slab)", "another pair of endings ties with the first, in this ranking or in the potential's alone, so its values could have come first"], "bonding": "shortest distance across 3.16 Å (Se–Ti, the film's atom first); contacts within 1.17 times their covalent radii and 0.7 Å of both atoms' shortest: Se–Ti 2.6 per nm² at 3.16 Å", "structure": {"cell_A": [[3.902, 0.0, 0.0], [0.0, 19.51, 0.0], [0.0, 0.0, 64.0]], "symbols": "Sr O Ti O O Sr O Ti O O Sr O Ti O O Sr O Ti O O Sr O Ti O O Sr O Ti O O Sr O Ti O O Sr O Ti O O Sr O Ti O O Sr O Ti O O Sr O Ti O O Sr O Ti O O Sr O Ti O O Sr O Ti O O Sr O Ti O O Sr O Ti O O Sr O Ti O O Sr O Ti O O Sr O Ti O O Sr O Ti O O Sr O Ti O O Sr O Ti O O Sr O Ti O O Sr O Ti O O Sr O Ti O O Se Ga Ga Se Se Ga Ga Se Se Ga Ga Se Se Ga Ga Se Se Ga Ga Se Se Ga Ga Se Se Ga Ga Se Se Ga Ga Se Se Ga Ga Se Se Ga Ga Se Se Ga Ga Se Se Ga Ga Se Se Ga Ga Se Se Ga Ga Se Se Ga Ga Se Se Ga Ga Se Se Ga Ga Se Se Ga Ga Se Se Ga Ga Se Se Ga Ga Se Se Ga Ga Se Se Ga Ga Se Se Ga Ga Se Se Ga Ga Se", "substrate_atoms": 125, "positions_from_the_learned_potential_A": [[0.0, 0.0, 7.66], [1.95, 1.95, 7.45], [1.95, 1.95, 9.35], [3.9, 1.95, 9.4], [1.95, 19.51, 9.4], [0.0, 0.0, 11.4], [1.95, 1.95, 11.36], [1.95, 1.95, 13.3], [0.0, 1.95, 13.3], [1.95, 0.0, 13.3], [0.0, 0.0, 15.25], [1.95, 1.95, 15.25], [1.95, 1.95, 17.2], [0.0, 1.95, 17.2], [1.95, 0.0, 17.2], [0.0, 0.0, 19.15], [1.95, 1.95, 19.15], [1.91, 1.91, 21.07], [0.02, 1.97, 21.08], [1.98, 0.01, 21.07], [3.87, 19.46, 23.16], [1.97, 1.91, 23.03], [1.9, 1.89, 24.87], [0.04, 2.01, 24.96], [1.99, 0.05, 25.02], [0.0, 3.9, 7.66], [1.95, 5.85, 7.45], [1.95, 5.85, 9.35], [3.9, 5.85, 9.4], [1.95, 3.9, 9.4], [0.0, 3.9, 11.4], [1.95, 5.85, 11.36], [1.95, 5.85, 13.3], [0.0, 5.85, 13.3], [1.95, 3.9, 13.3], [0.0, 3.9, 15.25], [1.95, 5.85, 15.25], [1.95, 5.85, 17.2], [0.0, 5.85, 17.2], [1.95, 3.9, 17.2], [0.0, 3.9, 19.15], [1.95, 5.85, 19.15], [1.92, 5.83, 21.07], [0.02, 5.87, 21.08], [1.97, 3.92, 21.12], [3.88, 3.87, 23.12], [1.97, 5.95, 23.03], [1.9, 5.8, 24.86], [0.04, 5.87, 24.96], [1.98, 3.95, 24.85], [0.0, 7.81, 7.66], [1.95, 9.75, 7.45], [1.95, 9.76, 9.35], [3.9, 9.75, 9.4], [1.95, 7.8, 9.4], [0.0, 7.8, 11.4], [1.95, 9.75, 11.36], [1.95, 9.76, 13.3], [0.0, 9.76, 13.3], [1.95, 7.8, 13.3], [0.0, 7.8, 15.25], [1.95, 9.76, 15.25], [1.95, 9.76, 17.2], [0.0, 9.76, 17.2], [1.95, 7.8, 17.2], [0.0, 7.8, 19.15], [1.95, 9.76, 19.15], [1.92, 9.72, 21.09], [0.02, 9.77, 21.1], [1.98, 7.82, 21.07], [3.87, 7.8, 23.16], [1.97, 9.75, 23.06], [1.88, 9.7, 24.93], [0.05, 9.8, 25.0], [1.99, 7.85, 25.03], [0.0, 11.71, 7.66], [1.95, 13.65, 7.45], [1.95, 13.66, 9.35], [3.9, 13.65, 9.4], [1.95, 11.7, 9.4], [0.0, 11.71, 11.4], [1.95, 13.66, 11.36], [1.95, 13.66, 13.3], [0.0, 13.66, 13.3], [1.95, 11.71, 13.3], [0.0, 11.71, 15.25], [1.95, 13.66, 15.25], [1.95, 13.66, 17.2], [0.0, 13.66, 17.2], [1.95, 11.71, 17.2], [0.0, 11.71, 19.15], [1.95, 13.66, 19.15], [1.91, 13.62, 21.07], [0.02, 13.68, 21.07], [1.98, 11.72, 21.09], [3.87, 11.67, 23.14], [1.97, 13.67, 23.0], [1.88, 13.6, 24.84], [0.04, 13.69, 24.86], [1.99, 11.77, 24.96], [0.0, 15.61, 7.66], [1.95, 17.56, 7.45], [1.95, 17.56, 9.35], [3.9, 17.56, 9.4], [1.95, 15.61, 9.4], [0.0, 15.61, 11.4], [1.95, 17.56, 11.36], [1.95, 17.56, 13.3], [0.0, 17.56, 13.3], [1.95, 15.61, 13.3], [0.0, 15.61, 15.25], [1.95, 17.56, 15.25], [1.95, 17.56, 17.2], [0.0, 17.56, 17.2], [1.95, 15.61, 17.2], [0.0, 15.61, 19.15], [1.95, 17.56, 19.15], [1.91, 17.53, 21.08], [0.02, 17.58, 21.11], [1.98, 15.63, 21.09], [3.87, 15.59, 23.12], [1.97, 17.59, 23.07], [1.89, 17.48, 24.93], [0.05, 17.58, 25.01], [1.99, 15.63, 24.96], [2.05, 6.1, 56.55], [0.1, 7.17, 55.42], [0.1, 7.16, 52.97], [2.05, 6.1, 51.85], [0.1, 7.17, 48.6], [0.1, 4.98, 47.48], [0.1, 4.98, 45.04], [0.1, 7.17, 43.92], [2.05, 6.1, 40.68], [0.1, 7.16, 39.55], [0.1, 7.17, 37.11], [2.05, 6.1, 35.99], [0.1, 7.17, 32.74], [0.1, 4.98, 31.62], [0.1, 4.99, 29.19], [0.11, 7.17, 28.05], [0.1, 2.85, 56.55], [2.05, 3.91, 55.42], [2.05, 3.91, 52.97], [0.1, 2.85, 51.85], [2.05, 3.92, 48.6], [2.05, 1.73, 47.48], [2.05, 1.73, 45.04], [2.05, 3.92, 43.92], [0.1, 2.85, 40.68], [2.05, 3.91, 39.55], [2.05, 3.91, 37.11], [0.1, 2.85, 35.99], [2.05, 3.92, 32.74], [2.05, 1.73, 31.62], [2.05, 1.71, 29.19], [2.06, 3.91, 28.09], [2.05, 19.11, 56.55], [0.1, 0.66, 55.42], [0.1, 0.66, 52.97], [2.05, 19.11, 51.85], [0.1, 0.67, 48.6], [0.1, 17.99, 47.48], [0.1, 17.99, 45.04], [0.1, 0.67, 43.92], [2.05, 19.11, 40.68], [0.1, 0.66, 39.55], [0.1, 0.66, 37.11], [2.05, 19.11, 35.99], [0.1, 0.67, 32.74], [0.1, 17.99, 31.61], [0.1, 18.03, 29.17], [0.1, 0.68, 28.05], [0.1, 15.86, 56.55], [2.05, 16.92, 55.42], [2.05, 16.92, 52.97], [0.1, 15.86, 51.85], [2.05, 16.92, 48.6], [2.05, 14.73, 47.48], [2.05, 14.74, 45.04], [2.05, 16.93, 43.92], [0.1, 15.86, 40.68], [2.05, 16.92, 39.55], [2.05, 16.92, 37.11], [0.1, 15.86, 35.99], [2.05, 16.92, 32.74], [2.06, 14.74, 31.62], [2.06, 14.75, 29.18], [2.05, 16.96, 28.05], [2.05, 12.61, 56.55], [0.1, 13.67, 55.42], [0.1, 13.67, 52.97], [2.05, 12.61, 51.85], [0.1, 13.67, 48.6], [0.1, 11.48, 47.48], [0.1, 11.49, 45.04], [0.1, 13.68, 43.92], [2.05, 12.6, 40.68], [0.1, 13.67, 39.55], [0.1, 13.67, 37.11], [2.05, 12.61, 35.99], [0.1, 13.67, 32.74], [0.1, 11.47, 31.6], [0.11, 11.47, 29.14], [0.11, 13.68, 28.06], [0.1, 9.36, 56.55], [2.05, 10.42, 55.42], [2.05, 10.42, 52.97], [0.1, 9.36, 51.85], [2.05, 10.42, 48.6], [2.05, 8.23, 47.48], [2.05, 8.23, 45.04], [2.05, 10.42, 43.92], [0.1, 9.35, 40.68], [2.05, 10.41, 39.55], [2.05, 10.42, 37.11], [0.1, 9.36, 35.99], [2.05, 10.42, 32.74], [2.05, 8.23, 31.62], [2.05, 8.2, 29.19], [2.06, 10.38, 28.03]], "relaxed_positions_A": [[0.0, 0.0, 7.66], [1.95, 1.95, 7.45], [1.95, 1.95, 9.35], [3.9, 1.95, 9.4], [1.95, 19.51, 9.4], [0.0, 0.0, 11.4], [1.95, 1.95, 11.36], [1.95, 1.95, 13.3], [0.0, 1.95, 13.3], [1.95, 0.0, 13.3], [0.0, 0.0, 15.25], [1.95, 1.95, 15.25], [1.95, 1.95, 17.2], [0.0, 1.95, 17.2], [1.95, 0.0, 17.2], [0.0, 0.0, 19.15], [1.95, 1.95, 19.15], [1.92, 1.92, 21.07], [0.01, 1.96, 21.08], [1.97, 0.0, 21.08], [3.88, 19.47, 23.17], [1.97, 1.91, 23.04], [1.9, 1.9, 24.88], [0.04, 2.0, 24.96], [1.99, 0.04, 25.02], [0.0, 3.9, 7.66], [1.95, 5.85, 7.45], [1.95, 5.85, 9.35], [3.9, 5.85, 9.4], [1.95, 3.9, 9.4], [0.0, 3.9, 11.4], [1.95, 5.85, 11.36], [1.95, 5.85, 13.3], [0.0, 5.85, 13.3], [1.95, 3.9, 13.3], [0.0, 3.9, 15.25], [1.95, 5.85, 15.25], [1.95, 5.85, 17.2], [0.0, 5.85, 17.2], [1.95, 3.9, 17.2], [0.0, 3.9, 19.15], [1.95, 5.85, 19.15], [1.92, 5.84, 21.07], [0.01, 5.86, 21.08], [1.97, 3.91, 21.12], [3.88, 3.88, 23.13], [1.97, 5.93, 23.04], [1.9, 5.8, 24.87], [0.04, 5.87, 24.95], [1.98, 3.94, 24.86], [0.0, 7.81, 7.66], [1.95, 9.75, 7.45], [1.95, 9.76, 9.35], [3.9, 9.75, 9.4], [1.95, 7.8, 9.4], [0.0, 7.8, 11.4], [1.95, 9.75, 11.36], [1.95, 9.76, 13.3], [0.0, 9.76, 13.3], [1.95, 7.8, 13.3], [0.0, 7.8, 15.25], [1.95, 9.76, 15.25], [1.95, 9.76, 17.2], [0.0, 9.76, 17.2], [1.95, 7.8, 17.2], [0.0, 7.8, 19.15], [1.95, 9.76, 19.15], [1.92, 9.74, 21.09], [0.01, 9.76, 21.1], [1.97, 7.82, 21.07], [3.88, 7.81, 23.17], [1.97, 9.75, 23.07], [1.89, 9.71, 24.94], [0.05, 9.79, 25.0], [1.99, 7.85, 25.03], [0.0, 11.71, 7.66], [1.95, 13.65, 7.45], [1.95, 13.66, 9.35], [3.9, 13.65, 9.4], [1.95, 11.7, 9.4], [0.0, 11.71, 11.4], [1.95, 13.66, 11.36], [1.95, 13.66, 13.3], [0.0, 13.66, 13.3], [1.95, 11.71, 13.3], [0.0, 11.71, 15.25], [1.95, 13.66, 15.25], [1.95, 13.66, 17.2], [0.0, 13.66, 17.2], [1.95, 11.71, 17.2], [0.0, 11.71, 19.15], [1.95, 13.66, 19.15], [1.92, 13.63, 21.07], [0.01, 13.67, 21.07], [1.97, 11.71, 21.09], [3.88, 11.67, 23.15], [1.97, 13.67, 23.01], [1.89, 13.61, 24.85], [0.04, 13.69, 24.86], [1.99, 11.76, 24.96], [0.0, 15.61, 7.66], [1.95, 17.56, 7.45], [1.95, 17.56, 9.35], [3.9, 17.56, 9.4], [1.95, 15.61, 9.4], [0.0, 15.61, 11.4], [1.95, 17.56, 11.36], [1.95, 17.56, 13.3], [0.0, 17.56, 13.3], [1.95, 15.61, 13.3], [0.0, 15.61, 15.25], [1.95, 17.56, 15.25], [1.95, 17.56, 17.2], [0.0, 17.56, 17.2], [1.95, 15.61, 17.2], [0.0, 15.61, 19.15], [1.95, 17.56, 19.15], [1.92, 17.54, 21.09], [0.01, 17.57, 21.1], [1.97, 15.62, 21.09], [3.87, 15.6, 23.13], [1.97, 17.58, 23.07], [1.89, 17.49, 24.94], [0.05, 17.58, 25.01], [1.99, 15.63, 24.96], [2.05, 6.11, 56.54], [0.1, 7.17, 55.41], [0.1, 7.17, 52.97], [2.05, 6.11, 51.84], [0.1, 7.17, 48.59], [0.1, 4.98, 47.47], [0.1, 4.98, 45.03], [0.1, 7.17, 43.91], [2.05, 6.1, 40.67], [0.1, 7.16, 39.54], [0.1, 7.17, 37.1], [2.05, 6.11, 35.98], [0.1, 7.17, 32.73], [0.1, 4.98, 31.61], [0.1, 4.98, 29.19], [0.1, 7.16, 28.05], [0.1, 2.85, 56.54], [2.05, 3.92, 55.41], [2.05, 3.91, 52.97], [0.1, 2.85, 51.84], [2.05, 3.92, 48.59], [2.05, 1.73, 47.47], [2.05, 1.73, 45.03], [2.05, 3.92, 43.91], [0.1, 2.85, 40.67], [2.05, 3.91, 39.54], [2.05, 3.92, 37.1], [0.1, 2.85, 35.98], [2.05, 3.92, 32.73], [2.05, 1.73, 31.62], [2.05, 1.72, 29.19], [2.05, 3.92, 28.08], [2.05, 19.11, 56.54], [0.1, 0.66, 55.41], [0.1, 0.66, 52.97], [2.05, 19.11, 51.84], [0.1, 0.67, 48.59], [0.1, 17.99, 47.47], [0.1, 17.99, 45.03], [0.1, 0.67, 43.91], [2.05, 19.11, 40.67], [0.1, 0.66, 39.54], [0.1, 0.66, 37.1], [2.05, 19.11, 35.98], [0.1, 0.67, 32.73], [0.1, 17.99, 31.61], [0.1, 18.03, 29.17], [0.1, 0.68, 28.04], [0.1, 15.86, 56.54], [2.05, 16.92, 55.41], [2.05, 16.92, 52.97], [0.1, 15.86, 51.84], [2.05, 16.93, 48.59], [2.05, 14.74, 47.47], [2.05, 14.74, 45.03], [2.05, 16.93, 43.91], [0.1, 15.86, 40.67], [2.05, 16.92, 39.54], [2.05, 16.92, 37.1], [0.1, 15.86, 35.98], [2.05, 16.93, 32.73], [2.06, 14.74, 31.61], [2.06, 14.75, 29.17], [2.05, 16.96, 28.05], [2.05, 12.61, 56.54], [0.1, 13.67, 55.41], [0.1, 13.67, 52.97], [2.05, 12.61, 51.84], [0.1, 13.67, 48.59], [0.1, 11.48, 47.47], [0.1, 11.49, 45.03], [0.1, 13.68, 43.91], [2.05, 12.61, 40.67], [0.1, 13.67, 39.54], [0.1, 13.67, 37.1], [2.05, 12.61, 35.98], [0.1, 13.67, 32.73], [0.1, 11.47, 31.59], [0.11, 11.46, 29.14], [0.11, 13.67, 28.06], [0.1, 9.36, 56.54], [2.05, 10.42, 55.41], [2.05, 10.42, 52.97], [0.1, 9.36, 51.84], [2.05, 10.42, 48.59], [2.05, 8.23, 47.47], [2.05, 8.24, 45.03], [2.05, 10.43, 43.91], [0.1, 9.35, 40.67], [2.05, 10.42, 39.54], [2.05, 10.42, 37.1], [0.1, 9.36, 35.98], [2.05, 10.42, 32.73], [2.05, 8.23, 31.61], [2.05, 8.19, 29.18], [2.05, 10.38, 28.02]], "largest_force_eV_per_A": 0.011}, "run_times": ["structure search with the learned potential PET-MAD and D3 (221 atoms): 390 s on 16 vCPUs (Intel Xeon).", "r²SCAN+rVV10 potentials and edges of a bulk crystal in our DFT code, 2 runs (5 to 8 atoms): 4 to 5 s each on 16 vCPUs (AMD EPYC).", "HSE06 band edges of a bulk crystal in our DFT code, 2 runs (5 to 8 atoms): 5 to 9 s each on 16 vCPUs (AMD EPYC, Intel Xeon).", "r²SCAN+rVV10 relaxation of a slab in our DFT code, 7 runs (96 to 221 atoms): 64 to 2,041 s each on 16 vCPUs (AMD EPYC, Intel Xeon).", "r²SCAN+rVV10 single point of a slab in our DFT code, 3 runs (221 atoms): 505 to 606 s each on 60 vCPUs (AMD EPYC).", "r²SCAN+rVV10 single point of a slab in our DFT code, 4 runs (96 to 125 atoms): 82 to 114 s each on 16 vCPUs (AMD EPYC)."]}